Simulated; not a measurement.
{"formula": "LuCu2O4", "space_group": "C2/c", "property": "surface energy and band edges", "of": {"face": "(1 1 0)", "terminations": ["O, with LuO at 0.17 Å beneath it as cut", "O, with O at 0.95 Å and 3 Cu at 1.06 Å beneath it as cut"]}, "method": {"name": "r²SCAN on a slab", "program": "dft"}, "notes": ["Those differ slightly, which adds to the error of any difference between the runs, and can by itself fail a check.", "The slab's two sides differ, so its energy and stress are their means, and any pair of numbers is in the order of the terminations.", "The slab is bare and stoichiometric. A learned potential (PET-OMat) chose its cut.", "The remaining notes are on the crystal's structure and ground state.", "r²SCAN can choose the wrong magnetic order, or give one to a crystal that really has none."], "caution": "Some of these results are doubtful; see the notes after them.", "structure": {"cell": {"a": 7.741, "b": 9.492, "c": 5.531, "beta": 133.64}, "sites": [["Lu", "4e", 0, 0.3752, 0.25], ["Cu", "4a", 0, 0, 0], ["Cu", "4c", 0.25, 0.25, 0], ["O", "8f", 0.1563, 0.1794, 0.2028], ["O", "8f", 0.2055, 0.4258, 0.0965]], "relaxed_in": "r²SCAN", "starting_structure": "a guess, made by putting other elements into another crystal's structure, and relaxing or resizing it with learned potentials", "slab": {"atoms": 70, "thickness_A": 24.1, "surface_cell": {"a": 5.53, "b": 6.12, "gamma": 64.1}}}, "values": {"mean_surface_energy_J_per_m2": null, "ionisation_energy_eV": null, "electron_affinity_eV": null}, "ground_state": {"method": "r²SCAN", "program": "dft", "energy_above_hull_meV_per_atom": 0, "magnetic_order": "antiferromagnetic"}, "notes_on_the_results": {"notes": ["As cut, the slab has an electric field inside, from a polar cut or from charge that passes between its sides, and it wasn't relaxed. Another termination of this face needn't have one. Such a field tilts a slab's levels, and makes its energy depend on its thickness. So its figures are unreliable, and none is given as a value.", "The cut breaks 13.1 Lu–O (2.31 to 2.36 Å) and 6.6 Cu–O (1.91 to 1.94 Å) bonds per nm², besides 3.3 Cu–O (2.77 Å) contacts, for the two new faces together.", "The remaining notes are on the crystal's structure and ground state.", "Without a U, the gap in r²SCAN of a compound with moments on an open d shell can be several times too narrow."], "on_the_method": {"known_error": "None applies, since it gives no value."}}, "run_times": {"this_property": ["The learned potential PET-OMat, first guess at the structure, which DFT may not use (14 atoms): 9 s on 4 vCPUs (AMD EPYC).", "The learned potential PET-OMat, screening and relaxations of candidate slabs, 3 runs (at most 96 atoms): from 2.2 min (1 face) to 6.9 min (13 faces) on 16 vCPUs (AMD EPYC), summing to 11 min.", "r²SCAN single point, 20 runs (spin-polarised): from 17 s (14 atoms, 210 k-points) to 12 min (112 atoms, 15 k-points, cell with vacuum) on 16 vCPUs, summing to 79 min.", "r²SCAN single point, 4 runs (spin-polarised, cell with vacuum): from 7.5 min to 10 min (both of those: 70 atoms, 90 k-points) on 32 vCPUs (AMD EPYC), summing to 34 min.", "r²SCAN relaxation in a fixed cell, 8 runs (spin-polarised, cell with vacuum): from 4.0 min (70 atoms, 16 k-points, 6 steps) to 13 min (84 atoms, 24 k-points, 6 steps) on 16 vCPUs (AMD EPYC), summing to 62 min.", "r²SCAN relaxation in a fixed cell (140 atoms, 24 k-points, spin-polarised, cell with vacuum, 5 steps): 7.8 min on 32 vCPUs (AMD EPYC).", "r²SCAN single point with band energies, 3 runs (spin-polarised): from 17 s (14 atoms, 128 k-points, bands at 1 k-point) to 12 min (112 atoms, 15 k-points, bands at 17 k-points, cell with vacuum) on 16 vCPUs (AMD EPYC), summing to 22 min.", "r²SCAN single point with band energies (14 atoms, 60 k-points, bands at 1 k-point, spin-polarised): 27 s on 4 vCPUs (AMD EPYC).", "r²SCAN single point with band energies (70 atoms, 90 k-points, bands at 29 k-points, spin-polarised, cell with vacuum): 8.6 min on 32 vCPUs (AMD EPYC).", "HSE06 single point with band energies (14 atoms, 60 k-points, bands at 5 k-points, spin-polarised): 46 s on 16 vCPUs (AMD EPYC).", "HSE06 single point, 2 runs (70 atoms, 6 k-points, spin-polarised, cell with vacuum): 1.9 to 2.1 h each on 32 vCPUs (AMD EPYC).", "r²SCAN relaxation in a fixed cell (42 atoms, 16 k-points, spin-polarised, cell with vacuum, 7 steps): 13 min on 16 vCPUs (AMD EPYC).", "HSE06 single point (42 atoms, 16 k-points, spin-polarised, cell with vacuum): 8.9 min on 16 vCPUs (AMD EPYC).", "HSE06 single point, unfinished (84 atoms, 12 k-points, spin-polarised, cell with vacuum): 7.5 h on 32 vCPUs (AMD EPYC).", "Together these used 446 vCPU-hours.", "These runs were for 5 cuts of its faces together."]}}